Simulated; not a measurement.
{"series": "Ordered monolayers: R = 12,12,12-trifluorododecyl; bare GaN(10-10); 4.06 molecules per nm²", "what_changes": "the head", "about": "These values are gathered from the members' own records, and the series may have further members that aren't given here. A pair of members is compared in the methods that have both. The methods disagree on it if two put it in opposite orders, each by more than any stated margin, and it's otherwise too close to tell if one is within that margin. Signs are counted likewise. A percentage is null where the mean size is within the margin. Agreement between methods doesn't show that they're right.", "quantities": [{"quantity": "the energy of the equation, per molecule, in eV", "methods_and_checks": ["Plane-wave PAW DFT in VASP 6.6.1, at 0 K with no vibrations. rev-vdW-DF2 relaxed the structures, and r²SCAN+rVV10, optB88-vdW and BEEF-vdW are single points on those. These calculations missed our marks against measured monolayers, as their changes of work function are off by 69 to 87%, mostly too negative, and their energies are unchecked. A second, harder search of 55 random layers found a packing over 0.1 eV lower for 3 of them, by up to 0.3 eV (16%). It moved their changes of work function, which depend strongly on the packing, by about 0.14 eV (12%) on average, and by up to 1.6 eV."], "members": [{"member": "R–COOH → RCOO* + H*", "rev-vdW-DF2": -4.02, "r²SCAN+rVV10": -4.31, "optB88-vdW": -4.59, "BEEF-vdW": -3.74}, {"member": "R–PO(OH)₂ → RPO₃H* + H*", "note": "Protons moved as it relaxed. In each cell the molecules have given 3 to the face, where by the equation they give 2. The values are of the relaxed structure.", "rev-vdW-DF2": -5.17, "r²SCAN+rVV10": -5.54, "optB88-vdW": -5.79, "BEEF-vdW": -4.71}, {"member": "R–SH → RS* + H*", "rev-vdW-DF2": -3.66, "r²SCAN+rVV10": -3.92, "optB88-vdW": -4.18, "BEEF-vdW": -3.19}], "agreement": {"margin": 0.1, "all methods": {"on_each_member's_sign": {"agree": 3, "disagree": 0}, "on_each_pair's_order": {"agree": 3, "disagree": 0}}, "r²SCAN+rVV10 against rev-vdW-DF2": {"on_each_member's_sign": {"agree": 3, "disagree": 0}, "on_each_pair's_order": {"agree": 3, "disagree": 0}, "mean_difference": -0.307, "mean_absolute_difference_as_percent_of_the_mean_size": 7.2, "mean_absolute_difference_in_changes_between_members_as_percent_of_their_mean_size": 7.3}, "optB88-vdW against rev-vdW-DF2": {"on_each_member's_sign": {"agree": 3, "disagree": 0}, "on_each_pair's_order": {"agree": 3, "disagree": 0}, "mean_difference": -0.57, "mean_absolute_difference_as_percent_of_the_mean_size": 13.3, "mean_absolute_difference_in_changes_between_members_as_percent_of_their_mean_size": 6.6}, "BEEF-vdW against rev-vdW-DF2": {"on_each_member's_sign": {"agree": 3, "disagree": 0}, "on_each_pair's_order": {"agree": 3, "disagree": 0}, "mean_difference": 0.403, "mean_absolute_difference_as_percent_of_the_mean_size": 9.4, "mean_absolute_difference_in_changes_between_members_as_percent_of_their_mean_size": 12.6}}}, {"quantity": "the change of work function, in eV", "methods_and_checks": ["Plane-wave PAW DFT in VASP 6.6.1, at 0 K with no vibrations. rev-vdW-DF2 relaxed the structures, and r²SCAN+rVV10, optB88-vdW and BEEF-vdW are single points on those. These calculations missed our marks against measured monolayers, as their changes of work function are off by 69 to 87%, mostly too negative, and their energies are unchecked. A second, harder search of 55 random layers found a packing over 0.1 eV lower for 3 of them, by up to 0.3 eV (16%). It moved their changes of work function, which depend strongly on the packing, by about 0.14 eV (12%) on average, and by up to 1.6 eV."], "members": [{"member": "R–COOH → RCOO* + H*", "rev-vdW-DF2": 0.21, "r²SCAN+rVV10": 0.26, "optB88-vdW": 0.23, "BEEF-vdW": 0.35}, {"member": "R–PO(OH)₂ → RPO₃H* + H*", "note": "Protons moved as it relaxed. In each cell the molecules have given 3 to the face, where by the equation they give 2. The values are of the relaxed structure.", "rev-vdW-DF2": 2.06, "r²SCAN+rVV10": 2.2, "optB88-vdW": 2.09, "BEEF-vdW": 2.26}, {"member": "R–SH → RS* + H*", "rev-vdW-DF2": 0.73, "r²SCAN+rVV10": 0.81, "optB88-vdW": 0.75, "BEEF-vdW": 0.87}], "agreement": {"margin": 0.3, "all methods": {"on_each_member's_sign": {"agree": 2, "disagree": 0, "too_close_to_tell": 1}, "on_each_pair's_order": {"agree": 3, "disagree": 0}}, "r²SCAN+rVV10 against rev-vdW-DF2": {"on_each_member's_sign": {"agree": 2, "disagree": 0, "too_close_to_tell": 1}, "on_each_pair's_order": {"agree": 3, "disagree": 0}, "mean_difference": 0.09, "mean_absolute_difference_as_percent_of_the_mean_size": 9.0, "mean_absolute_difference_in_changes_between_members_as_percent_of_their_mean_size": 4.9}, "optB88-vdW against rev-vdW-DF2": {"on_each_member's_sign": {"agree": 2, "disagree": 0, "too_close_to_tell": 1}, "on_each_pair's_order": {"agree": 3, "disagree": 0}, "mean_difference": 0.0233, "mean_absolute_difference_as_percent_of_the_mean_size": 2.3, "mean_absolute_difference_in_changes_between_members_as_percent_of_their_mean_size": 0.5}, "BEEF-vdW against rev-vdW-DF2": {"on_each_member's_sign": {"agree": 2, "disagree": 0, "too_close_to_tell": 1}, "on_each_pair's_order": {"agree": 3, "disagree": 0}, "mean_difference": 0.16, "mean_absolute_difference_as_percent_of_the_mean_size": 16.0, "mean_absolute_difference_in_changes_between_members_as_percent_of_their_mean_size": 3.2}}}]}